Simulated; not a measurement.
{"property": "local vibrational modes of a defect", "host": "monoclinic HfO₂", "formula": "HfO2", "defect": "Ti on a site of Hf paired with an interstitial O", "symbol": "Ti_Hf–O_i", "charge": "0", "space_group_of_the_host": "P2_1/c", "series": ["Local modes of an interstitial O paired with another defect, in monoclinic HfO₂", "Local modes of Ti_Hf–O_i in monoclinic HfO₂, by charge", "Local modes of Ti_Hf–O_i(0) across hosts"], "method": "Every value is calculated by DFT, and not measured, in the plane-wave PAW program VASP 6.6.1, and is in the meta-GGA r²SCAN unless it's under another method's name. The cell has 96 sites, on the lattice of r²SCAN in our DFT code, with one mean-value k-point, a cutoff of 500 eV and the PAW files Hf_sv_GW, O_GW_new and Ti_sv_GW. Each run began with a rough one in PBEsol. The form and spin that it starts from were the lowest at this charge in HSE06, in a search of many sites, shapes and spins in our DFT code, on an earlier build, in which this charge is stable for some Fermi levels. That leaves out states whose carrier spreads into the host's bands. Such a search misses a lower form in about 4% of cases. r²SCAN relaxed that start, and moved the light atom (O#1) by ±0.02 Å along three axes. The other force constants began as the perfect supercell's in r²SCAN, with guessed springs for new bonds. Those that a local mode needs were then calculated, by further moves along it, until at least 95% of it lay along calculated moves. That analysis is by our own code. To compare methods, the screened hybrid HSE06 and the GGAs PBEsol and RPBE were each set to relax the defect in that cell, and to move it there along the highest of those modes, up to three (only the highest of a degenerate set), allowing for a small change in their shape. All keep that one lattice. Each method's own would change its values. There is no dispersion term, spin–orbit coupling, temperature or zero-point expansion of the lattice.", "lab_check": "For modes of heavier atoms, r²SCAN passed a check against 45 measured lines in semiconductors, with none in an oxide. It found no mode for one. Its harmonic values of the rest were 2.0% off on average and 9% at worst, and its changes between defects in one host were 8% off, with the right sign in 269 of the 270 that were over 3%. HSE06 was about 2% off, and PBEsol and RPBE 3 to 4% too low. Over both H and heavier atoms, 45 isotope shifts were 4.6% off. Most of the measured lines were read in abstracts, reviews and tables, and no mode in a gap of the host's bands was among them.", "known_error": "In 95 defects in oxides, nitrides and other crystals with wide gaps, a cell of about twice this size changed local modes by 0.5% on average and 2.6% at most, but for one that relaxed otherwise. A 2×2×2 k-mesh changed those of about 120 defects by 0.2% on average and 3% at most. Harder PAW files at 950 eV changed 115 defects' modes by 0.5% on average and 7% at most. Moving every atom changed three defects' by at most 0.2%. A mode near a band's edge can count as local in one cell and not in another, and one can be missed if it's weakly localised, above all in a gap, or if it lies mostly on a displaced neighbour. Under 1,000 cm⁻¹ HSE06's values, which come from its forces, are now and then rough. ", "definitions": "A local mode here lies outside the perfect crystal's phonon bands (over 1% above their top, or in a gap and 2.5% clear of them), and has at least 30% of its kinetic energy on the light atoms and their neighbours. The defect's other atoms may have modes of their own, which are given apart, and only where they were calculated and lie over 2% above the bands. The point group is that of the atoms within about 3 Å of the defect, to 0.05 Å. Modes that it makes degenerate are given as one, at their mean, since the cell's shape and its k-points can split them, and can lower the point group too. Wavenumbers are harmonic unless they're called anharmonic, and are for each element's commonest isotope. Whether a mode shows in infrared absorption or Raman scattering isn't calculated. A light atom's force constants and own wavenumbers are with every other atom held, along its three principal axes, and aren't lines of a spectrum. Its quartiles are those of the wavenumbers among which its kinetic energy along that axis is shared once all atoms move. Inside the host's bands these are rough, since they rest mostly on the perfect crystal's force constants, and are no sharp lines. A small v is a vacancy.", "notes": ["In the run with a net spin of 2 μB the energy stopped changing before the density was self-consistent, so that energy is rough."], "structure_in_r²SCAN": {"shape": "One Ti lies on a 7-fold site of Hf, with 7 O at 1.88 to 2.40 Å. One O lies 0.89 Å from a 3-fold site of O, with 1 O at 1.48 Å and 2 Hf at 2.17 Å. Those two atoms are 2.81 Å apart.", "point_group": "C1", "atoms_Å": {"O#1": "0.000 0.000 0.000", "O#2": "0.508 0.785 -1.144", "Hf#3": "-0.886 1.975 0.058", "Hf#4": "2.011 -0.677 -0.458", "Ti#5": "-0.400 -0.172 -2.773"}, "largest_force_left_eV/Å": 0.008}, "electrons_in_r²SCAN": {"net_spin_μB": 0, "least_gap_within_one_spin_at_the_k_point_eV": 3.11, "energies_of_other_net_spins_above_it_unrelaxed_eV": {"2 μB": 3.53}}, "top_of_the_host's_phonon_bands_in_r²SCAN": "820 cm⁻¹, from the force constants of a perfect cell of 144 sites. Those lack the long-range field of the longest longitudinal optical waves, which may lie higher, or in a gap. Without that field a gap among the optical bands can also close, and a mode in it then isn't listed.", "local_modes": [{"r²SCAN_wavenumber_cm⁻¹": 908, "degeneracy": 1, "lies": "11% above the host's phonon bands", "motion": "It mainly stretches O#2–O#1.", "shares_of_its_kinetic_energy": {"O#2": 0.49, "O#1": 0.49}, "moves_for_a_longest_of_1": {"O#1": "-0.37 -0.53 0.76", "O#2": "0.34 0.47 -0.82"}, "changes_of_bonds_with_those_moves": {"O#1–O#2": 2.0, "O#1–Hf#3": 0.32, "O#1–Hf#4": 0.35}, "isotopes_in_r²SCAN": [{"change": "¹⁸O in place of ¹⁶O at O#1", "wavenumber_cm⁻¹": 883, "shift_cm⁻¹": -25.0}, {"change": "¹⁸O in place of ¹⁶O at O#2", "wavenumber_cm⁻¹": 883, "shift_cm⁻¹": -25.1}], "by_method_cm⁻¹": {"r²SCAN": 908, "HSE06": 996, "PBEsol": 888, "RPBE": 860}, "methods'_range_as_%_of_their_mean": 14.9}], "light_atoms_in_r²SCAN": [{"atom": "O#1", "neighbours_Å": {"O#2": 1.478, "Hf#3": 2.165, "Hf#4": 2.171}, "principal_axes": [{"axis": "0.35 0.52 -0.78", "force_constant_eV/Å²": 26.5, "own_wavenumber_cm⁻¹": 671, "quartiles_cm⁻¹": [230, 660, 910]}, {"axis": "0.73 -0.67 -0.12", "force_constant_eV/Å²": 12.1, "own_wavenumber_cm⁻¹": 453, "quartiles_cm⁻¹": [400, 430, 490]}, {"axis": "0.59 0.52 0.61", "force_constant_eV/Å²": 4.88, "own_wavenumber_cm⁻¹": 288, "quartiles_cm⁻¹": [200, 240, 300]}]}], "bonds_by_method_Å": {"O#1–O#2": {"r²SCAN": 1.478, "HSE06": 1.447, "PBEsol": 1.474, "RPBE": 1.494}}, "host_crystal": {"primitive_cell_Å": ["5.1136 0.0000 -0.0068", "0.0000 5.1816 0.0000", "-0.8647 0.0000 5.2237"], "supercell_matrices": {"96 sites": [[0, 0, -2], [2, 0, 1], [-1, -2, 0]]}}, "run_times": ["r²SCAN relaxation, force constants and local modes, in VASP, in the small cell (97 atoms): 1,861 s on 16 vCPUs (AMD EPYC).", "HSE06 relaxation and displacements, in VASP, in the small cell (97 atoms): 6,963 s on 32 vCPUs (AMD EPYC).", "PBEsol relaxation and displacements, in VASP, in the small cell (97 atoms): 643 s on 16 vCPUs (AMD EPYC).", "RPBE relaxation and displacements, in VASP, in the small cell (97 atoms): 1,411 s on 16 vCPUs (AMD EPYC).", "r²SCAN single point at another spin, in VASP, in the small cell (97 atoms): 945 s on 32 vCPUs (AMD EPYC)."]}